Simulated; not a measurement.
{"material": "I-43d Bi₄Si₃O₁₂(110) on Ia-3 In₂O₃(110)", "family": "junctions of semiconductors and insulators", "design": {"substrate": "In2O3", "film": "Bi4Si3O12", "fit": 1}, "method": "One abrupt interface between two stoichiometric slabs in vacuum, at 0 K, with the film strained to the substrate. Indices are on the axes of each space group's standard setting. Each crystal was relaxed beforehand in r²SCAN+rVV10 in VASP. The learned potential PET-MAD ranked its faces and endings, and with D3 chose the arrangement, and but for magnetic metals and some other magnets set the film's thinning and inner displacements and each slab's far face, which DFT holds as they are. r²SCAN+rVV10 in our DFT code (PAW, 480 eV, dipole correction) relaxed up to 6 Å on each side of the interface, and the same atoms of each slab alone, for up to three pairs of endings. The values are those of the pair with the highest work of separation less the cost of its two cuts, which is the potential's less what the bare slabs gain in DFT. Band edges are those of the unstrained bulk crystals in HSE06, plus any spin–orbit shift, lined up by the atoms' potentials in each slab's middle, and followed to the interface along any field there. The spin–orbit shifts of Bi₄Si₃O₁₂ are HSE06's own, on that build. They're how far the whole zone's edges move, against the mean potential, when the coupling is turned on. The spin–orbit shifts of In₂O₃ are from r²SCAN in VASP.", "check_against_measurements": {"summary": "The valence offsets were compared with published measurements on 103 pairs, whatever face was measured, and the conduction offsets on 40, many of them derived from measured gaps. They were 0.91 and 0.93 eV off (root mean square). Half of the valence offsets were within 0.38 eV, but 19 missed by over 1 eV, and the worst by 3.9 eV. Sorted afterwards, those with a face that is said to be made neutral by a partly filled plane, or with a warning of a field, did no better than predicting no change, and those with a gap of over 6 eV were about 1.2 eV off. The work and the dipole are unchecked. About a fifth of the library was added after this comparison: most of its magnets, ordered alloys and semimetals, every crystal of over 24 atoms, and those with Pr, Nd or a noble gas.", "properties": {"valence offset": {"bar": "missed, with a mean error in a change of 0.92 eV, against a bar of 0.35 and 1.76 for predicting no change", "least_change_taken_as_resolved": "0.95 eV"}, "conduction offset": {"bar": "missed, with a mean error in a change of 0.70 eV, against a bar of 0.35 and 1.42 for predicting no change", "least_change_taken_as_resolved": "0.95 eV"}}}, "warnings": ["Only those faces of In₂O₃ that have small cells were tried, so it may have one of lower energy.", "Only those faces of Bi₄Si₃O₁₂ that have small cells were tried, so it may have one of lower energy.", "Nothing tests how far the two crystals would react in time, or whether this interface could be grown. Other faces, endings or oxygen contents can give very different values."], "caution": "Some of these results are doubtful; see the notes after them.", "substrate": {"formula": "In2O3", "space_group": "Ia-3", "lattice_lengths_A": [10.15, 10.15, 10.15], "face": "(110)", "cells_in_the_ending": 1, "outer_planes_before_relaxing": "In₃O₃, InO₃ at 0.4 Å, InO₃ at 1.8 Å, In₃O₂ at 2.1 Å", "on_the_relaxed_bare_face": "each element's outermost atom lies at a depth of 0.0 Å for O and 0.2 Å for In", "hse06_gap_eV": 2.6, "r2scan_rvv10_gap_without_spin_orbit_coupling_eV": 1.61, "spin_orbit_coupling_included": true, "bare_ionisation_energy_eV": 7.11, "bare_electron_affinity_eV": 4.51}, "film": {"formula": "Bi4Si3O12", "space_group": "I-43d", "lattice_lengths_A": [10.239, 10.239, 10.239], "face": "(110)", "cells_in_the_ending": 1, "outer_planes_before_relaxing": "O, Bi at 0.6 Å, O at 1.1 Å, BiSiO₂ at 1.7 Å (the cut goes through a plane of Bi₂, and leaves it partly filled, with Bi)", "on_the_relaxed_bare_face": "each element's outermost atom lies at a depth of 0.0 Å for O, 0.7 Å for Bi and 1.2 Å for Si", "note": "The lattice lengths are the unstrained crystal's, and the bare levels the strained film's.", "hse06_gap_eV": 4.69, "r2scan_rvv10_gap_without_spin_orbit_coupling_eV": 4.54, "spin_orbit_coupling_included": true, "bare_ionisation_energy_eV": 7.23, "bare_electron_affinity_eV": 2.54}, "fit": "1 cell of Bi₄Si₃O₁₂(110) on 1 of In₂O₃(110), with [1-11] along [1-1-1], in 72.9 Å² and 215 atoms; the film is strained by −0.9% and −0.9% in the plane and +0.6% along its normal", "values": {"valence_offset_eV": 0.77, "conduction_offset_eV": 2.85, "work_of_separation_J_per_m2": 1.27, "shortest_distance_across_A": 2.07, "interface_dipole_eV": 0.88, "alignment": "staggered (type II), with the lower conduction edge in In₂O₃ and the higher valence edge in Bi₄Si₃O₁₂"}, "standard_errors": {}, "definitions": {"valence_offset_eV": "The film's valence edge less the substrate's.", "conduction_offset_eV": "The film's conduction edge less the substrate's.", "work_of_separation_J_per_m2": "The energy to part the interface into two relaxed slabs, with the film still strained.", "shortest_distance_across_A": "The shortest distance between an atom of the substrate and one of the film.", "interface_dipole_eV": "How far joining raises the film's levels against the substrate's, from where a common vacuum level puts them."}, "search": ["the learned potential PET-MAD, with D3's dispersion, relaxed 64 placings of 2 pairs of endings, and has a work of separation of 1.21 J/m² for this one", "In₂O₃ ends, before relaxing and in one cell of its face, in In₃O₃, InO₃ at 0.4 Å, InO₃ at 1.8 Å, In₃O₂ at 2.1 Å", "Bi₄Si₃O₁₂ ends, before relaxing and in one cell of its face, in O, Bi at 0.6 Å, O at 1.1 Å, BiSiO₂ at 1.7 Å (the cut goes through a plane of Bi₂, and leaves it partly filled, with Bi)"], "other_endings": ["in the same DFT with In₂O₃ ending in InO₃, In₃O₂ at 0.4 Å, O at 0.6 Å, In₃O₃ at 2.0 Å, which ranks 0.08 J/m² behind: valence offset +0.72 eV, conduction offset +2.81 eV, dipole +0.80 eV and work of separation 1.19 J/m², with a bare ionisation energy of 7.15 eV for In₂O₃ and O–In nearest across (its joined cell's furthest atom, of O, moved 1.49 Å; less sure, for a rearranged joined cell and a rearranged bare slab)"], "bonding": "shortest distance across 2.07 Å (O–In, the film's atom first); contacts within 1.17 times their covalent radii and 0.7 Å of both atoms' shortest: O–In 5.5 per nm² at 2.07–2.28 Å, Bi–O 4.1 per nm² at 2.28–2.36 Å", "structure": {"cell_A": [[8.79, 0.0, 0.0], [-2.93, 8.288, 0.0], [0.0, 0.0, 53.76]], "symbols": "O O In O In In O In O O In O O O In In O O O In O O In O In In O In O O In O O O In In O O O In O O In O In In O In O O In O O O In In O O O In O O In O In In O In O O In O O O In In O O O In O O In O In In O In O O In O O O In In O O O In O O In O In In O In O O In O O O In In O O O In O Bi O Si O O Bi O O Si O O Bi O O Si O O Bi Bi O O Si O O Bi O O Si O O Bi O O Si O O Bi Bi O O Si O O Bi O O Si O O Bi O O Si O O Bi Bi O O Si O O Bi O O Si O O Bi O O Si O O Bi Bi O O Si O O Bi O O Si O O Bi O O Si O Bi O", "substrate_atoms": 120, "positions_from_the_learned_potential_A": [[5.24, 4.04, 6.98], [7.97, 2.08, 7.04], [1.26, 2.32, 7.28], [2.67, 6.65, 7.21], [1.46, 8.29, 7.39], [-1.46, 4.17, 7.4], [3.27, 1.74, 7.21], [4.65, 6.02, 7.57], [-2.01, 6.25, 7.51], [0.71, 4.32, 7.49], [4.57, 2.97, 8.72], [0.42, 7.23, 8.91], [0.98, 1.2, 9.0], [5.42, 0.96, 8.96], [7.53, 1.32, 9.05], [1.67, 5.47, 8.98], [4.9, 7.5, 9.2], [6.7, 3.36, 9.29], [3.73, 4.88, 9.21], [-1.68, 7.34, 9.3], [0.86, 4.14, 10.5], [3.62, 2.29, 10.56], [4.19, 0.14, 10.64], [6.53, 5.86, 10.8], [1.47, 2.06, 10.9], [4.38, 6.21, 10.86], [2.23, 6.55, 10.9], [-1.25, 4.0, 11.11], [8.11, 1.84, 11.13], [-0.83, 8.26, 11.18], [1.66, 5.04, 12.4], [5.01, 7.53, 12.48], [5.01, 0.75, 12.49], [3.89, 4.94, 12.55], [4.2, 2.83, 12.65], [-1.66, 6.97, 12.65], [6.29, 3.24, 12.75], [1.97, 2.9, 12.81], [-0.43, 5.16, 12.81], [7.13, 1.17, 12.89], [-0.69, 8.17, 14.12], [1.97, 6.18, 14.18], [4.2, 6.35, 14.2], [-0.43, 2.22, 14.38], [-1.47, 4.14, 14.44], [4.4, 0.0, 14.44], [6.29, 6.06, 14.5], [1.66, 1.93, 14.68], [3.89, 2.11, 14.7], [6.55, 0.11, 14.76], [-1.27, 7.11, 15.99], [6.29, 3.13, 16.07], [3.89, 5.39, 16.07], [-0.43, 5.05, 16.13], [1.66, 5.46, 16.23], [7.52, 1.31, 16.23], [1.97, 3.35, 16.33], [0.85, 7.53, 16.39], [0.85, 0.76, 16.4], [4.2, 3.25, 16.48], [3.78, 8.29, 17.71], [-2.24, 6.44, 17.77], [7.13, 4.28, 17.79], [3.62, 1.74, 17.96], [4.4, 6.22, 18.03], [1.47, 2.07, 18.03], [-0.69, 2.41, 18.09], [1.66, 8.15, 18.27], [2.24, 5.99, 18.29], [5.01, 4.15, 18.35], [7.52, 0.9, 19.58], [2.08, 3.39, 19.66], [-0.85, 4.9, 19.66], [0.96, 0.79, 19.72], [-1.66, 6.97, 19.82], [4.2, 2.83, 19.82], [0.43, 7.38, 19.92], [4.9, 7.04, 19.98], [5.43, 1.02, 19.99], [1.27, 5.32, 20.06], [5.17, 4.03, 21.29], [7.83, 2.04, 21.36], [1.27, 2.21, 21.38], [2.5, 6.37, 21.55], [4.4, 0.0, 21.62], [-1.47, 4.14, 21.62], [3.36, 1.92, 21.68], [4.59, 6.08, 21.86], [-1.97, 6.25, 21.88], [0.69, 4.26, 21.94], [4.59, 2.97, 23.15], [0.44, 7.27, 23.23], [0.94, 1.29, 23.29], [5.44, 0.93, 23.3], [7.54, 1.35, 23.43], [1.65, 5.45, 23.39], [4.91, 7.52, 23.5], [6.74, 3.38, 23.61], [3.78, 4.91, 23.55], [-1.65, 7.43, 23.59], [0.87, 4.09, 24.96], [3.58, 2.32, 24.9], [4.23, 0.18, 24.95], [6.55, 5.87, 25.07], [1.48, 2.06, 25.31], [4.41, 6.23, 25.13], [2.25, 6.59, 25.21], [-1.32, 3.98, 25.54], [8.13, 1.81, 25.6], [2.09, 0.02, 25.43], [1.59, 5.15, 26.67], [5.1, 7.41, 26.89], [5.04, 0.82, 26.78], [3.69, 4.87, 26.69], [4.27, 2.8, 26.91], [-1.59, 7.0, 26.84], [6.29, 3.28, 27.19], [2.21, 2.58, 27.48], [-0.44, 5.25, 27.12], [7.02, 1.14, 27.3], [3.72, 4.37, 46.78], [2.86, 6.45, 46.09], [3.89, 8.23, 45.84], [4.73, 4.23, 45.53], [6.33, 4.2, 45.68], [4.37, 5.68, 44.8], [2.17, 1.88, 45.19], [0.46, 0.68, 44.98], [-0.55, 6.26, 44.66], [7.7, 0.52, 44.6], [4.23, 3.01, 44.53], [7.05, 1.95, 44.13], [-1.08, 4.15, 44.13], [1.99, 6.69, 44.02], [3.35, 0.48, 44.15], [0.42, 7.15, 43.77], [1.45, 2.82, 43.44], [4.65, 7.92, 43.21], [3.76, 6.02, 42.63], [5.1, 1.88, 42.87], [6.16, 3.89, 42.38], [0.0, 7.12, 42.19], [1.92, 3.24, 41.93], [1.69, 4.83, 41.74], [3.49, 2.92, 41.68], [0.73, 0.03, 41.66], [5.82, 6.28, 41.39], [2.82, 7.34, 41.14], [6.34, 4.8, 40.99], [1.06, 2.38, 40.84], [-0.9, 4.79, 40.57], [0.74, 6.22, 40.36], [5.47, 1.49, 40.32], [7.89, 0.52, 40.29], [6.33, 0.13, 40.09], [-1.17, 7.79, 39.78], [5.47, 4.33, 39.7], [4.07, 2.73, 39.19], [-0.33, 2.73, 39.18], [1.07, 4.33, 38.67], [3.23, 7.79, 38.6], [1.93, 0.13, 38.28], [3.5, 0.52, 38.08], [1.07, 1.49, 38.05], [5.13, 6.21, 38.01], [3.5, 4.79, 37.8], [5.46, 2.38, 37.53], [1.93, 4.8, 37.36], [-1.52, 7.32, 37.2], [1.39, 6.27, 36.93], [2.2, 8.29, 36.72], [-0.9, 2.89, 36.68], [6.17, 4.85, 36.65], [6.32, 3.25, 36.45], [4.32, 7.02, 36.13], [1.77, 3.83, 36.06], [0.73, 1.98, 35.55], [-0.74, 6.13, 35.54], [0.31, 7.98, 35.02], [5.79, 2.88, 34.95], [4.85, 7.39, 34.63], [7.63, 0.71, 34.44], [-2.37, 7.04, 34.4], [3.66, 4.15, 34.37], [2.86, 2.13, 34.16], [0.0, 3.11, 33.86], [3.36, 0.66, 33.7], [3.95, 6.55, 33.58], [4.96, 0.62, 33.29], [6.64, 2.12, 33.08], [-0.39, 5.52, 33.07], [2.06, 4.72, 33.0], [0.53, 4.21, 32.77], [4.64, 3.54, 32.46], [2.47, 0.16, 32.44], [-1.7, 6.83, 31.89], [2.62, 7.02, 31.99], [7.14, 0.35, 31.56], [0.3, 3.53, 31.3], [4.68, 4.13, 30.96], [6.27, 4.43, 30.62], [4.01, 5.64, 30.89], [2.46, 1.61, 29.55], [-2.42, 8.12, 30.06], [-0.12, 6.25, 30.28], [7.83, 0.47, 30.08], [4.02, 3.25, 29.76], [7.9, 1.88, 29.24], [-0.75, 4.09, 29.49], [1.9, 6.22, 28.55], [4.16, 0.25, 30.01], [0.73, 7.2, 29.23], [3.82, 8.03, 29.09], [4.23, 6.03, 28.58], [-0.32, 7.92, 28.2]], "relaxed_positions_A": [[5.24, 4.04, 6.98], [7.97, 2.08, 7.04], [1.26, 2.32, 7.28], [2.67, 6.65, 7.21], [1.46, 8.29, 7.39], [-1.46, 4.17, 7.4], [3.27, 1.74, 7.21], [4.65, 6.02, 7.57], [-2.01, 6.25, 7.51], [0.71, 4.32, 7.49], [4.57, 2.97, 8.72], [0.42, 7.23, 8.91], [0.98, 1.2, 9.0], [5.42, 0.96, 8.96], [7.53, 1.32, 9.05], [1.67, 5.47, 8.98], [4.9, 7.5, 9.2], [6.7, 3.36, 9.29], [3.73, 4.88, 9.21], [-1.68, 7.34, 9.3], [0.86, 4.14, 10.5], [3.62, 2.29, 10.56], [4.19, 0.14, 10.64], [6.53, 5.86, 10.8], [1.47, 2.06, 10.9], [4.38, 6.21, 10.86], [2.23, 6.55, 10.9], [-1.25, 4.0, 11.11], [8.11, 1.84, 11.13], [-0.83, 8.26, 11.18], [1.66, 5.04, 12.4], [5.01, 7.53, 12.48], [5.01, 0.75, 12.49], [3.89, 4.94, 12.55], [4.2, 2.83, 12.65], [-1.66, 6.97, 12.65], [6.29, 3.24, 12.75], [1.97, 2.9, 12.81], [-0.43, 5.16, 12.81], [7.13, 1.17, 12.89], [-0.69, 8.17, 14.12], [1.97, 6.18, 14.18], [4.2, 6.35, 14.2], [-0.43, 2.22, 14.38], [-1.47, 4.14, 14.44], [4.4, 0.0, 14.44], [6.29, 6.06, 14.5], [1.66, 1.93, 14.68], [3.89, 2.11, 14.7], [6.55, 0.11, 14.76], [-1.27, 7.11, 15.99], [6.29, 3.13, 16.07], [3.89, 5.39, 16.07], [-0.43, 5.05, 16.13], [1.66, 5.46, 16.23], [7.52, 1.31, 16.23], [1.97, 3.35, 16.33], [0.85, 7.53, 16.39], [0.85, 0.76, 16.4], [4.2, 3.25, 16.48], [3.78, 8.29, 17.71], [-2.24, 6.44, 17.77], [7.13, 4.28, 17.79], [3.62, 1.74, 17.96], [4.4, 6.22, 18.03], [1.47, 2.07, 18.03], [-0.69, 2.41, 18.09], [1.66, 8.15, 18.27], [2.24, 5.99, 18.29], [5.01, 4.15, 18.35], [7.52, 0.9, 19.58], [2.08, 3.39, 19.66], [-0.85, 4.9, 19.66], [0.96, 0.79, 19.72], [-1.66, 6.97, 19.82], [4.2, 2.83, 19.82], [0.43, 7.38, 19.92], [4.9, 7.04, 19.98], [5.43, 1.02, 19.99], [1.27, 5.32, 20.06], [5.17, 4.03, 21.29], [7.83, 2.04, 21.36], [1.27, 2.21, 21.38], [2.5, 6.37, 21.55], [4.4, 0.0, 21.62], [-1.47, 4.14, 21.62], [3.36, 1.92, 21.68], [4.59, 6.08, 21.86], [-1.97, 6.25, 21.88], [0.69, 4.26, 21.94], [4.6, 2.97, 23.16], [0.44, 7.27, 23.23], [0.94, 1.3, 23.28], [5.44, 0.93, 23.29], [7.54, 1.35, 23.44], [1.65, 5.45, 23.4], [4.91, 7.53, 23.49], [6.74, 3.39, 23.61], [3.78, 4.91, 23.55], [-1.65, 7.43, 23.59], [0.88, 4.1, 24.95], [3.58, 2.33, 24.91], [4.22, 0.18, 24.95], [6.54, 5.87, 25.07], [1.48, 2.06, 25.31], [4.4, 6.24, 25.14], [2.25, 6.6, 25.2], [-1.31, 3.98, 25.54], [8.13, 1.83, 25.59], [2.09, 0.02, 25.42], [1.6, 5.15, 26.68], [5.1, 7.44, 26.86], [5.04, 0.82, 26.76], [3.7, 4.88, 26.7], [4.27, 2.81, 26.93], [-1.6, 7.01, 26.84], [6.3, 3.28, 27.18], [2.2, 2.56, 27.46], [-0.44, 5.26, 27.1], [7.01, 1.15, 27.29], [3.73, 4.35, 46.75], [2.87, 6.43, 46.06], [3.9, 8.22, 45.8], [4.74, 4.21, 45.5], [6.34, 4.18, 45.65], [4.38, 5.67, 44.76], [2.18, 1.86, 45.16], [0.47, 0.66, 44.95], [-0.54, 6.24, 44.63], [7.71, 0.5, 44.56], [4.24, 3.0, 44.5], [7.06, 1.93, 44.1], [-1.07, 4.13, 44.09], [2.0, 6.67, 43.98], [3.35, 0.46, 44.12], [0.43, 7.14, 43.73], [1.46, 2.81, 43.41], [4.66, 7.91, 43.17], [3.77, 6.01, 42.59], [5.11, 1.86, 42.83], [6.17, 3.88, 42.34], [0.01, 7.11, 42.16], [1.93, 3.23, 41.89], [1.7, 4.82, 41.7], [3.5, 2.91, 41.65], [0.74, 0.01, 41.63], [5.83, 6.27, 41.36], [2.83, 7.32, 41.11], [6.35, 4.78, 40.96], [1.07, 2.36, 40.81], [-0.89, 4.77, 40.53], [0.75, 6.2, 40.33], [5.48, 1.48, 40.29], [7.9, 0.51, 40.26], [6.34, 0.11, 40.06], [-1.16, 7.77, 39.74], [5.48, 4.31, 39.67], [4.08, 2.71, 39.16], [-0.32, 2.71, 39.15], [1.08, 4.31, 38.63], [3.24, 7.77, 38.56], [1.94, 0.12, 38.25], [3.51, 0.5, 38.05], [1.08, 1.48, 38.02], [5.14, 6.2, 37.98], [3.51, 4.77, 37.77], [5.47, 2.36, 37.5], [1.94, 4.78, 37.33], [-1.51, 7.3, 37.17], [1.4, 6.26, 36.9], [2.21, 8.27, 36.69], [-0.89, 2.87, 36.65], [6.18, 4.84, 36.62], [6.33, 3.23, 36.42], [4.33, 7.01, 36.1], [1.78, 3.82, 36.03], [0.74, 1.97, 35.52], [-0.73, 6.11, 35.5], [0.32, 7.96, 34.99], [5.8, 2.86, 34.92], [4.86, 7.37, 34.6], [7.64, 0.69, 34.4], [-2.36, 7.02, 34.37], [3.67, 4.13, 34.33], [2.87, 2.11, 34.12], [-0.0, 3.12, 33.85], [3.37, 0.64, 33.66], [3.97, 6.53, 33.54], [4.97, 0.6, 33.25], [6.65, 2.1, 33.07], [-0.39, 5.52, 33.01], [2.06, 4.72, 32.99], [0.53, 4.2, 32.75], [4.63, 3.52, 32.42], [2.47, 0.15, 32.4], [-1.71, 6.82, 31.87], [2.64, 7.01, 31.96], [7.18, 0.31, 31.54], [0.32, 3.51, 31.29], [4.69, 4.1, 30.91], [6.28, 4.4, 30.57], [4.01, 5.6, 30.83], [2.45, 1.59, 29.54], [-2.44, 8.05, 29.97], [-0.13, 6.25, 30.26], [7.82, 0.45, 30.05], [4.03, 3.22, 29.7], [7.91, 1.87, 29.23], [-0.71, 4.08, 29.49], [1.9, 6.2, 28.55], [4.16, 0.24, 30.0], [0.73, 7.2, 29.21], [3.79, 8.03, 29.06], [4.27, 6.04, 28.58], [-0.3, 7.93, 28.17]], "largest_force_eV_per_A": 0.059}, "notes_on_the_results": {"warnings": ["Bi₄Si₃O₁₂'s bare levels, and so the dipole, are those of its partly filled plane, and may be far from a real surface's. So may the line-up, where the crystals hardly bond.", "The joined cell has rearranged, moving an atom of Bi in Bi₄Si₃O₁₂ by 1.3 Å, and another search could end elsewhere.", "Alone, the slab of Bi₄Si₃O₁₂ has rearranged, moving an atom of O by 1.2 Å. Its bare levels are that slab's, and the work is measured against it.", "The comparison with measurements had no search of the whole zone, and took every spin–orbit shift from r²SCAN, so it doesn't test how the edges of Bi₄Si₃O₁₂ are found here."]}, "run_times": ["structure search with the learned potential PET-MAD and D3 (215 atoms): 1,180 s on 16 vCPUs (AMD EPYC).", "r²SCAN+rVV10 potentials and edges of a bulk crystal in our DFT code, 2 runs (38 to 40 atoms): 25 to 42 s each on 16 vCPUs (AMD EPYC, Intel Xeon).", "HSE06 band edges of a bulk crystal in our DFT code, 2 runs (38 to 40 atoms): 15 to 42 s each on 60 vCPUs (AMD EPYC).", "r²SCAN+rVV10 relaxation of a slab in our DFT code, 5 runs (95 to 215 atoms): 57 to 697 s each on 16 vCPUs (AMD EPYC, Intel Xeon).", "r²SCAN+rVV10 single point of a slab in our DFT code, 2 runs (215 atoms): 327 to 350 s each on 60 vCPUs (Intel Xeon).", "r²SCAN+rVV10 single point of a slab in our DFT code, 3 runs (95 to 120 atoms): 93 to 113 s each on 16 vCPUs (AMD EPYC).", "HSE06 band edges of In₂O₃, at listed points and over the zone, in our DFT code (40 atoms): 23 s on 16 vCPUs (Intel Xeon).", "HSE06 band edges of Bi₄Si₃O₁₂, at listed points and over the zone, in our DFT code (38 atoms): 83 s on 16 vCPUs (Intel Xeon).", "HSE06 band edges of Bi₄Si₃O₁₂ over the zone, without and with spin–orbit coupling, each started from r²SCAN, in our DFT code (38 atoms): 3,776 s on 16 vCPUs (Intel Xeon)."]}